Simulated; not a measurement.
{"formula": "Cs3TeO3F3", "space_group": "R3", "property": "band gap", "method": {"name": "HSE06, without phonons or spin–orbit coupling, but for the values that name the coupling", "program": "dft", "known_error": "In our tests on crystals other than halides to which it gave 4 to 6 eV, HSE06 missed 14 measured band gaps by 0.4 eV on average, nearly always too narrow, and 28 edges of absorption by as much, either way."}, "notes": ["The change that spin–orbit coupling makes to the gap is from HSE06 made self-consistent with it."], "structure": {"cell": {"a": 6.742, "c": 16.484}, "sites": [["Cs", "3a", 0, 0, 0], ["Cs", "3a", 0, 0, 0.2422], ["Cs", "3a", 0, 0, 0.4956], ["Te", "3a", 0, 0, 0.7565], ["O", "9b", 0.0519, 0.4991, 0.4717], ["F", "9b", 0.1851, 0.7668, 0.3383]], "relaxed_in": "r²SCAN", "starting_structure": "a guess, made by putting other elements into another crystal's structure, and relaxing or resizing it with learned potentials"}, "values": {"band_gap_eV": 4.78, "gap_type": "direct", "valence_top_at": "Γ", "conduction_bottom_at": "Γ", "least_direct_gap_eV": 4.78, "band_gap_with_spin_orbit_eV": 4.79, "least_direct_gap_with_spin_orbit_eV": 4.79}, "ground_state": {"method": "r²SCAN", "program": "dft", "energy_above_hull_meV_per_atom": 0, "band_gap_eV": 3.65, "band_gap_with_spin_orbit_eV": 3.66, "magnetic_order": "none"}, "run_times": {"this_property": ["HSE06 single point with band energies (10 atoms, 3×3×3 k-mesh, bands at 3 k-points): 18 s on 16 vCPUs (Intel Xeon).", "HSE06 single point (10 atoms, 16 k-points): 7 s on 16 vCPUs (Intel Xeon).", "HSE06+SOC single point (10 atoms, 16 k-points): 44 s on 16 vCPUs (Intel Xeon).", "Together these used 18 vCPU-minutes."]}}